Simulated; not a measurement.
{"material": "I4₁/a SrWO₄(101) on R3m InSe(0001)", "family": "junctions of semiconductors and insulators", "design": {"substrate": "InSe R3m", "film": "SrWO4", "fit": 1}, "method": "One abrupt interface between two stoichiometric slabs in vacuum, at 0 K, with the film strained to the substrate. Indices are on the axes of each space group's standard setting. Each crystal was relaxed beforehand in r²SCAN+rVV10 in VASP. The learned potential PET-MAD ranked its faces and endings, and with D3 chose the arrangement, and but for magnetic metals and some other magnets set the film's thinning and inner displacements and each slab's far face, which DFT holds as they are. r²SCAN+rVV10 in our DFT code (PAW, 480 eV, dipole correction) relaxed up to 6 Å on each side of the interface, and the same atoms of each slab alone, for up to three pairs of endings. The values are those of the pair with the highest work of separation less the cost of its two cuts, which is the potential's less what the bare slabs gain in DFT. Band edges are those of the unstrained bulk crystals in HSE06, plus any spin–orbit shift from r²SCAN in VASP, lined up by the atoms' potentials in each slab's middle, and followed to the interface along any field there.", "check_against_measurements": {"summary": "The valence offsets were compared with published measurements on 103 pairs, whatever face was measured, and the conduction offsets on 40, many of them derived from measured gaps. They were 0.91 and 0.93 eV off (root mean square). Half of the valence offsets were within 0.38 eV, but 19 missed by over 1 eV, and the worst by 3.9 eV. Sorted afterwards, those with a face that is said to be made neutral by a partly filled plane, or with a warning of a field, did no better than predicting no change, and those with a gap of over 6 eV were about 1.2 eV off. The work and the dipole are unchecked. About a fifth of the library was added after this comparison: most of its magnets, ordered alloys and semimetals, every crystal of over 24 atoms, and those with Pr, Nd or a noble gas.", "properties": {"valence offset": {"bar": "missed, with a mean error in a change of 0.92 eV, against a bar of 0.35 and 1.76 for predicting no change", "least_change_taken_as_resolved": "0.95 eV"}, "conduction offset": {"bar": "missed, with a mean error in a change of 0.70 eV, against a bar of 0.35 and 1.42 for predicting no change", "least_change_taken_as_resolved": "0.95 eV"}}}, "known_limit": "Our DFT code often warns that a k-mesh, which is shifted off Γ, lacks the crystal's symmetry. For 107 bulk crystals with that warning, the HSE06 gaps were within 0.1 eV of VASP's. Its effect on the slabs is untested.", "warnings": ["Nothing tests how far the two crystals would react in time, or whether this interface could be grown. Other faces, endings or oxygen contents can give very different values."], "substrate": {"formula": "InSe", "space_group": "R3m", "lattice_lengths_A": [4.022, 4.022, 25.297], "face": "(0001)", "cells_in_the_ending": 1, "outer_planes_before_relaxing": "Se, In at 1.3 Å", "on_the_relaxed_bare_face": "each element's outermost atom lies at a depth of 0.0 Å for Se and 1.3 Å for In", "hse06_gap_eV": 1.12, "r2scan_rvv10_gap_without_spin_orbit_coupling_eV": 0.8, "spin_orbit_coupling_included": true, "bare_ionisation_energy_eV": 5.68, "bare_electron_affinity_eV": 4.55}, "film": {"formula": "SrWO4", "space_group": "I4_1/a", "lattice_lengths_A": [5.406, 5.406, 11.843], "face": "(101)", "cells_in_the_ending": 1, "outer_planes_before_relaxing": "SrO, O at 0.5 Å, O at 0.9 Å, WO at 1.4 Å", "on_the_relaxed_bare_face": "each element's outermost atom lies at a depth of 0.0 Å for O, 0.3 Å for Sr and 1.2 Å for W", "note": "The lattice lengths are the unstrained crystal's, and the bare levels the strained film's.", "hse06_gap_eV": 5.95, "r2scan_rvv10_gap_without_spin_orbit_coupling_eV": 4.91, "spin_orbit_coupling_included": true, "bare_ionisation_energy_eV": 6.58, "bare_electron_affinity_eV": 0.63}, "fit": "2 cells of SrWO₄(101) on 5 of InSe(0001), with [11-1] along [10-10], in 70.0 Å² and 156 atoms; the film is strained by +3.0% and −3.4% in the plane and +0.5% along its normal", "values": {"valence_offset_eV": -1.18, "conduction_offset_eV": 3.64, "work_of_separation_J_per_m2": 0.3, "shortest_distance_across_A": 3.11, "interface_dipole_eV": -0.28, "alignment": "straddling (type I), with the lower conduction edge in InSe and the higher valence edge in InSe"}, "standard_errors": {}, "definitions": {"valence_offset_eV": "The film's valence edge less the substrate's.", "conduction_offset_eV": "The film's conduction edge less the substrate's.", "work_of_separation_J_per_m2": "The energy to part the interface into two relaxed slabs, with the film still strained.", "shortest_distance_across_A": "The shortest distance between an atom of the substrate and one of the film.", "interface_dipole_eV": "How far joining raises the film's levels against the substrate's, from where a common vacuum level puts them."}, "search": ["the learned potential PET-MAD, with D3's dispersion, relaxed 32 placings, and has a work of separation of 0.35 J/m² for this one", "InSe ends, before relaxing and in one cell of its face, in Se, In at 1.3 Å", "SrWO₄ ends, before relaxing and in one cell of its face, in SrO, O at 0.5 Å, O at 0.9 Å, WO at 1.4 Å"], "other_endings": [], "bonding": "shortest distance across 3.11 Å (O–Se, the film's atom first); contacts within 1.17 times their covalent radii and 0.7 Å of both atoms' shortest: Sr–Se 4.3 per nm² at 3.31–3.61 Å", "structure": {"cell_A": [[0.0, 6.966, 0.0], [-10.055, -3.483, 0.0], [0.0, 0.0, 57.6]], "symbols": "Se In In Se Se In In Se Se In In Se Se In In Se Se In In Se Se In In Se Se In In Se Se In In Se Se In In Se Se In In Se Se In In Se Se In In Se Se In In Se Se In In Se Se In In Se Sr O O O W O O W O O O Sr Sr O O O W O O W O O O Sr Sr O O O W O O W O O O Sr Sr O O O W O O W O O O Sr Sr O O O W O O W O O O Sr Sr O O O W O O W O O O Sr Sr O O O W O O W O O O Sr Sr O O O W O O W O O O Sr", "substrate_atoms": 60, "positions_from_the_learned_potential_A": [[-6.03, 3.49, 7.1], [-8.04, 2.33, 8.38], [-8.04, 2.32, 11.17], [-4.02, 0.0, 12.44], [-8.04, 2.32, 15.55], [-6.03, 1.16, 16.82], [-6.03, 1.16, 19.6], [-8.04, 2.32, 20.87], [-6.03, 1.16, 23.98], [-8.05, -0.01, 25.24], [-9.99, 3.48, 28.02], [-6.01, 1.18, 29.26], [-2.01, 3.49, 7.1], [-4.02, 2.33, 8.38], [-4.02, 2.32, 11.17], [-0.0, 0.0, 12.44], [-4.02, 2.32, 15.55], [-2.01, 1.16, 16.82], [-2.01, 1.16, 19.6], [-4.02, 2.32, 20.87], [-2.01, 1.16, 23.98], [-4.03, -0.0, 25.21], [-6.05, 3.53, 28.05], [-2.01, 1.15, 29.24], [-4.02, 0.01, 7.1], [-6.03, -1.15, 8.38], [-6.03, -1.16, 11.17], [-2.01, 3.48, 12.44], [-6.03, -1.16, 15.55], [-4.02, 4.64, 16.82], [-4.02, 4.64, 19.6], [-6.03, -1.16, 20.87], [-4.02, 4.64, 23.98], [-6.03, 3.49, 25.25], [-8.03, -0.03, 28.02], [-4.03, 4.69, 29.35], [-8.04, 0.01, 7.1], [-10.05, -1.15, 8.38], [-0.0, 2.32, 11.17], [-6.03, 3.48, 12.44], [-0.0, 2.32, 15.55], [-8.04, -2.32, 16.82], [-8.04, -2.32, 19.6], [0.0, 2.32, 20.87], [-8.04, -2.32, 23.98], [-10.05, 3.48, 25.24], [-2.02, 3.54, 28.09], [-8.05, -2.32, 29.36], [-10.05, -3.48, 7.1], [-2.01, 5.81, 8.38], [-2.01, 5.81, 11.17], [-8.04, 0.0, 12.44], [-2.01, 5.81, 15.55], [-10.06, 1.16, 16.82], [0.0, 4.64, 19.6], [-2.01, 5.81, 20.87], [-0.0, 4.64, 23.98], [-2.01, 3.49, 25.26], [-4.02, -0.02, 27.98], [-10.0, 1.17, 29.33], [-0.97, 4.72, 50.19], [-6.78, 1.8, 50.5], [-2.45, 2.78, 50.0], [-4.59, 4.56, 49.54], [-2.44, 1.16, 49.29], [-4.13, 0.6, 49.01], [-2.18, 5.25, 48.18], [-3.81, 4.53, 47.96], [-6.52, 2.91, 47.76], [-3.64, 2.91, 47.22], [-9.86, 0.26, 46.87], [-5.29, 0.98, 46.74], [-1.72, 2.59, 45.51], [-2.25, 5.03, 45.4], [-3.36, 0.64, 45.01], [-5.51, 2.33, 44.62], [-3.22, -0.97, 44.26], [-9.85, 0.04, 43.99], [-3.04, 3.12, 43.32], [-4.65, 2.4, 43.06], [-2.36, 6.06, 42.69], [-4.51, 0.79, 42.3], [-5.61, 3.37, 41.91], [-1.12, 4.06, 41.8], [-2.59, 0.49, 40.57], [-3.11, 2.92, 40.45], [-9.26, 0.28, 40.07], [-1.35, 5.45, 39.68], [-4.08, 3.89, 39.31], [-5.69, 3.16, 39.05], [-3.91, 1.02, 38.38], [-0.49, 5.52, 38.11], [-3.23, 3.96, 37.75], [-0.35, 3.91, 37.35], [-6.52, 1.26, 37.01], [-1.98, 1.96, 36.82], [-3.44, 5.33, 35.63], [-3.92, 0.82, 35.5], [-5.08, 3.39, 35.1], [-2.19, 3.38, 34.68], [-4.91, 1.77, 34.36], [-1.51, 6.24, 34.17], [-9.62, 0.45, 33.36], [-1.24, 3.32, 33.16], [-4.09, 1.71, 32.8], [-1.21, 1.66, 32.52], [-1.99, 4.35, 31.92], [-7.76, 1.55, 32.1], [-5.99, -0.5, 50.19], [-1.75, 0.06, 50.5], [-7.47, -2.44, 50.0], [-9.62, -0.67, 49.54], [-7.47, 2.91, 49.29], [-9.16, 2.34, 49.01], [-7.21, 0.03, 48.18], [-8.84, -0.7, 47.96], [-1.49, 1.16, 47.76], [-8.67, -2.32, 47.22], [-4.84, -1.48, 46.87], [-0.26, 6.21, 46.74], [-6.75, 4.33, 45.51], [-7.27, -0.2, 45.4], [-8.39, 2.38, 45.01], [-0.48, 0.59, 44.62], [-8.24, 0.77, 44.26], [-4.83, 5.27, 43.99], [-8.07, -2.11, 43.32], [-9.68, -2.83, 43.06], [-7.39, 0.84, 42.69], [-9.54, 2.53, 42.3], [-0.58, 1.62, 41.91], [-6.15, -1.17, 41.8], [-7.61, 2.23, 40.57], [-8.14, -2.3, 40.45], [-4.23, -1.46, 40.07], [-6.38, 0.23, 39.68], [-9.11, -1.33, 39.31], [-0.67, 1.42, 39.05], [-8.93, 2.76, 38.38], [-5.52, 0.3, 38.11], [-8.26, -1.27, 37.75], [-5.37, -1.32, 37.35], [-1.5, -0.48, 37.01], [-7.01, 3.7, 36.8], [-8.46, 0.11, 35.62], [-8.96, 2.56, 35.47], [-0.05, 1.65, 35.14], [-7.23, -1.85, 34.64], [-9.95, -3.44, 34.35], [-6.54, 1.04, 34.16], [-4.59, -1.28, 33.37], [-6.28, -1.87, 33.12], [-9.12, 3.47, 32.79], [-6.25, 3.47, 32.39], [-6.99, -0.8, 31.91], [-2.74, -0.24, 32.12]], "relaxed_positions_A": [[-6.03, 3.49, 7.1], [-8.04, 2.33, 8.38], [-8.04, 2.32, 11.17], [-4.02, 0.0, 12.44], [-8.04, 2.32, 15.55], [-6.03, 1.16, 16.82], [-6.03, 1.16, 19.6], [-8.04, 2.32, 20.87], [-6.03, 1.16, 23.98], [-8.04, -0.01, 25.25], [-9.99, 3.48, 28.02], [-6.01, 1.18, 29.25], [-2.01, 3.49, 7.1], [-4.02, 2.33, 8.38], [-4.02, 2.32, 11.17], [0.0, 0.0, 12.44], [-4.02, 2.32, 15.55], [-2.01, 1.16, 16.82], [-2.01, 1.16, 19.6], [-4.02, 2.32, 20.87], [-2.01, 1.16, 23.98], [-4.03, -0.0, 25.22], [-6.06, 3.53, 28.05], [-2.01, 1.14, 29.22], [-4.02, 0.01, 7.1], [-6.03, -1.15, 8.38], [-6.03, -1.16, 11.17], [-2.01, 3.48, 12.44], [-6.03, -1.16, 15.55], [-4.02, 4.64, 16.82], [-4.02, 4.64, 19.6], [-6.03, -1.16, 20.87], [-4.02, 4.64, 23.98], [-6.03, 3.49, 25.26], [-8.03, -0.04, 28.03], [-4.05, 4.67, 29.35], [-8.04, 0.01, 7.1], [-10.05, -1.15, 8.38], [0.0, 2.32, 11.17], [-6.03, 3.48, 12.44], [0.0, 2.32, 15.55], [-8.04, -2.32, 16.82], [-8.04, -2.32, 19.6], [0.0, 2.32, 20.87], [-8.04, -2.32, 23.98], [-10.05, 3.48, 25.24], [-2.03, 3.54, 28.09], [-8.06, -2.32, 29.37], [-10.05, -3.48, 7.1], [-2.01, 5.81, 8.38], [-2.01, 5.81, 11.17], [-8.04, 0.0, 12.44], [-2.01, 5.81, 15.55], [-10.06, 1.16, 16.82], [0.0, 4.64, 19.6], [-2.01, 5.81, 20.87], [0.0, 4.64, 23.98], [-2.01, 3.49, 25.27], [-4.02, -0.03, 27.98], [-10.01, 1.17, 29.31], [-0.96, 4.71, 50.15], [-6.77, 1.79, 50.46], [-2.44, 2.77, 49.97], [-4.58, 4.54, 49.51], [-2.43, 1.15, 49.26], [-4.12, 0.59, 48.97], [-2.17, 5.24, 48.14], [-3.8, 4.51, 47.93], [-6.51, 2.89, 47.73], [-3.63, 2.89, 47.19], [-9.85, 0.25, 46.83], [-5.28, 0.97, 46.71], [-1.71, 2.58, 45.48], [-2.24, 5.01, 45.36], [-3.35, 0.62, 44.98], [-5.5, 2.31, 44.59], [-3.21, -0.99, 44.22], [-9.84, 0.03, 43.95], [-3.03, 3.1, 43.28], [-4.64, 2.38, 43.02], [-2.35, 6.05, 42.65], [-4.5, 0.77, 42.26], [-5.6, 3.35, 41.87], [-1.11, 4.04, 41.76], [-2.58, 0.48, 40.53], [-3.1, 2.91, 40.42], [-9.25, 0.26, 40.03], [-1.34, 5.44, 39.64], [-4.07, 3.88, 39.28], [-5.68, 3.15, 39.01], [-3.9, 1.0, 38.34], [-0.48, 5.5, 38.08], [-3.22, 3.94, 37.71], [-0.34, 3.89, 37.32], [-6.5, 1.25, 36.96], [-1.97, 1.95, 36.8], [-3.43, 5.31, 35.62], [-3.9, 0.8, 35.45], [-5.1, 3.38, 35.06], [-2.21, 3.38, 34.62], [-4.91, 1.76, 34.34], [-1.5, 6.23, 34.15], [-9.63, 0.45, 33.34], [-1.26, 3.34, 33.1], [-4.11, 1.72, 32.77], [-1.22, 1.7, 32.44], [-1.98, 4.39, 31.87], [-7.77, 1.55, 32.13], [-5.98, -0.52, 50.15], [-1.74, 0.05, 50.46], [-7.46, -2.46, 49.97], [-9.61, -0.68, 49.51], [-7.46, 2.89, 49.26], [-9.15, 2.33, 48.97], [-7.2, 0.01, 48.14], [-8.83, -0.71, 47.93], [-1.48, 1.15, 47.73], [-8.66, -2.33, 47.19], [-4.83, -1.49, 46.83], [-0.25, 6.19, 46.71], [-6.74, 4.32, 45.48], [-7.27, -0.21, 45.36], [-8.38, 2.37, 44.98], [-0.47, 0.57, 44.59], [-8.23, 0.75, 44.22], [-4.82, 5.25, 43.95], [-8.06, -2.12, 43.28], [-9.67, -2.84, 43.02], [-7.38, 0.82, 42.65], [-9.53, 2.51, 42.26], [-0.58, 1.61, 41.87], [-6.14, -1.18, 41.76], [-7.6, 2.22, 40.53], [-8.13, -2.32, 40.42], [-4.22, -1.48, 40.03], [-6.37, 0.21, 39.64], [-9.1, -1.35, 39.28], [-0.66, 1.41, 39.01], [-8.92, 2.74, 38.34], [-5.51, 0.28, 38.08], [-8.25, -1.28, 37.71], [-5.36, -1.33, 37.32], [-1.48, -0.49, 36.96], [-7.0, 3.69, 36.79], [-8.46, 0.08, 35.61], [-8.93, 2.54, 35.44], [-0.06, 1.64, 35.09], [-7.25, -1.86, 34.58], [-9.94, -3.46, 34.34], [-6.53, 1.02, 34.14], [-4.61, -1.29, 33.34], [-6.29, -1.87, 33.06], [-9.14, 3.47, 32.76], [-6.27, 3.49, 32.32], [-7.0, -0.79, 31.85], [-2.74, -0.22, 32.15]], "largest_force_eV_per_A": 0.058}, "run_times": ["structure search with the learned potential PET-MAD and D3 (156 atoms): 304 s on 16 vCPUs (AMD EPYC).", "r²SCAN+rVV10 potentials and edges of a bulk crystal in our DFT code, 2 runs (4 to 12 atoms): 6 to 8 s each on 16 vCPUs (AMD EPYC, Intel Xeon).", "HSE06 band edges of a bulk crystal in our DFT code, 2 runs (4 to 12 atoms): 13 to 15 s each on 16 vCPUs (AMD EPYC, Intel Xeon).", "r²SCAN+rVV10 relaxation of a slab in our DFT code, 3 runs (60 to 156 atoms): 63 to 883 s each on 16 vCPUs (AMD EPYC, Intel Xeon).", "r²SCAN+rVV10 single point of a slab in our DFT code, 3 runs (60 to 156 atoms): 36 to 218 s each on 16 vCPUs (AMD EPYC, Intel Xeon)."]}